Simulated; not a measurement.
{"material": "Im-3m Nb(100) on Pbca HfO₂(010)", "family": "metals on semiconductors and insulators", "design": {"substrate": "HfO2 Pbca", "film": "Nb", "fit": 1}, "method": "One abrupt interface between two stoichiometric slabs in vacuum, at 0 K, with the film strained to the substrate. Indices are on the axes of each space group's standard setting. Each crystal was relaxed beforehand in r²SCAN+rVV10 in VASP. The learned potential PET-MAD ranked its faces and endings, and with D3 chose the arrangement, and but for magnetic metals and some other magnets set the film's thinning and inner displacements and each slab's far face, which DFT holds as they are. r²SCAN+rVV10 in our DFT code (PAW, 480 eV, dipole correction) relaxed up to 6 Å on each side of the interface, and the same atoms of each slab alone, for up to three pairs of endings. The values are those of the pair with the highest work of separation less the cost of its two cuts, which is the potential's less what the bare slabs gain in DFT. Band edges are those of the unstrained bulk crystals in HSE06, plus any spin–orbit shift from r²SCAN in VASP, lined up by the atoms' potentials in each slab's middle, and followed to the interface along any field there.", "check_against_measurements": {"summary": "The barriers were compared with published measurements on 249 pairs, whatever face was measured and with a pair's two barriers related by its measured gap, and were 0.45 eV off for electrons and 0.53 for holes (root mean square), with the largest misses on wide gaps. Their differences between two substrates under one metal beat predicting none, though for electrons only narrowly without the gaps of over 5 eV, but those between two metals on one substrate didn't: they were 0.44 eV off against 0.38, though 70% of those measured at 0.2 eV or more had the right sign. The works were compared with those of 62 pairs, mostly from liquid drops on ceramics or glass and then raised by 28% (the median by which the solid metals' calculated surface energies exceed their liquids' measured surface tensions), and were 0.76 J/m² too high on average, most of all on nitrides, SiC and diamond, and their differences were worse than predicting none (1.04 against 0.54 J/m²). The dipole is unchecked. Where two metals' barriers were calculated to differ by 0.65 eV or more, the measured difference was typically a third of that, so a ranking of metals is the calculation's, and may not hold in real contacts. The 25 electron barriers that were calculated at 0.6 eV or less, with 1.5 eV or more for holes, were 0.5 eV too low on average. About a fifth of the library was added after this comparison: most of its magnets, ordered alloys and semimetals, every crystal of over 24 atoms, and those with Pr, Nd or a noble gas. Eleven electron barriers with those metals, seven of them Cr's, were then 0.77 eV off, or 0.43 without Cr on BN, which was 2.2 eV too low. Three more were stopped unfinished.", "properties": {"electron barrier": {"bar": "missed, with an error in a change of substrate of 0.63 eV, against a bar of 0.40 and 1.31 for predicting no change", "least_change_taken_as_resolved": "0.65 eV"}, "hole barrier": {"bar": "missed, with an error in a change of substrate of 0.80 eV, against a bar of 0.40 and 1.71 for predicting no change", "least_change_taken_as_resolved": "0.8 eV"}}, "failed": {"a barrier's change between two metals on one substrate": "an error of 0.44 eV, against a bar of 0.40 and 0.38 for predicting no change", "work of separation": "an error in a change of 1.04 J/m², against a bar of 0.45 and 0.54 for predicting no change"}}, "known_limit": "Against measurements of liquid metals on crystals with a gap, this method's works of separation did worse than predicting no change. They are those of ideal, clean faces, and can be many times the measured ones, above all on diamond, SiC and nitrides.", "warnings": ["Nothing tests how far the two crystals would react in time, or whether this interface could be grown. Other faces, endings or oxygen contents can give very different values."], "substrate": {"formula": "HfO2", "space_group": "Pbca", "lattice_lengths_A": [5.037, 9.968, 5.214], "face": "(010)", "cells_in_the_ending": 1, "outer_planes_before_relaxing": "O₂, Hf₂ at 0.9 Å, O₂ at 1.8 Å, O₂ at 2.3 Å", "on_the_relaxed_bare_face": "each element's outermost atom lies at a depth of 0.0 Å for O and 1.0 Å for Hf", "hse06_gap_eV": 6.01, "r2scan_rvv10_gap_without_spin_orbit_coupling_eV": 4.88, "spin_orbit_coupling_included": true, "bare_ionisation_energy_eV": 8.65, "bare_electron_affinity_eV": 2.64}, "film": {"formula": "Nb", "space_group": "Im-3m", "lattice_lengths_A": [3.294, 3.294, 3.294], "face": "(100)", "cells_in_the_ending": 1, "outer_planes_before_relaxing": "Nb, Nb at 1.6 Å", "note": "The lattice lengths are the unstrained crystal's, and the bare levels the strained film's.", "bare_work_function_eV": 3.76}, "fit": "5 cells of Nb(100) on 2 of HfO₂(010), with [012] along [10-1], in 52.5 Å² and 131 atoms; the film is strained by +0.1% and −3.3% in the plane and +2.1% along its normal", "values": {"electron_barrier_eV": 1.2, "hole_barrier_eV": 4.81, "work_of_separation_J_per_m2": 2.66, "shortest_distance_across_A": 2.1, "interface_dipole_eV": -0.08}, "standard_errors": {}, "definitions": {"electron_barrier_eV": "The substrate's conduction edge less the Fermi level.", "hole_barrier_eV": "The Fermi level less the substrate's valence edge.", "work_of_separation_J_per_m2": "The energy to part the interface into two relaxed slabs, with the film still strained.", "shortest_distance_across_A": "The shortest distance between an atom of the substrate and one of the film.", "interface_dipole_eV": "How far joining raises the film's levels against the substrate's, from where a common vacuum level puts them."}, "search": ["the learned potential PET-MAD, with D3's dispersion, relaxed 32 placings, and has a work of separation of 2.92 J/m² for this one", "HfO₂ ends, before relaxing and in one cell of its face, in O₂, Hf₂ at 0.9 Å, O₂ at 1.8 Å, O₂ at 2.3 Å"], "other_endings": [], "bonding": "shortest distance across 2.10 Å (Nb–O, the film's atom first); contacts within 1.17 times their covalent radii and 0.7 Å of both atoms' shortest: Nb–O 15.2 per nm² at 2.10–2.43 Å, Nb–Hf 1.9 per nm² at 2.83 Å", "structure": {"cell_A": [[5.037, 5.214, 0.0], [-5.037, 5.214, 0.0], [0.0, 0.0, 44.8]], "symbols": "O O Hf Hf O O O O Hf Hf O O O O Hf Hf O O O O Hf Hf O O O O Hf Hf O O O O Hf Hf O O O O Hf Hf O O O O Hf Hf O O O O Hf Hf O O O O Hf Hf O O O O Hf Hf O O O O Hf Hf O O O O Hf Hf O O O O Hf Hf O O O O Hf Hf O O O O Hf Hf O O Nb Nb Nb Nb Nb Nb Nb Nb Nb Nb Nb Nb Nb Nb Nb Nb Nb Nb Nb Nb Nb Nb Nb Nb Nb Nb Nb Nb Nb Nb Nb Nb Nb Nb Nb", "substrate_atoms": 96, "positions_from_the_learned_potential_A": [[-0.46, 9.62, 6.98], [2.06, 3.42, 6.98], [-1.35, 8.16, 7.99], [1.17, 4.88, 7.99], [-2.55, 6.41, 8.79], [-0.03, 1.41, 8.79], [2.56, 3.92, 9.41], [0.04, 9.11, 9.41], [1.27, 2.38, 10.24], [-1.25, 5.45, 10.24], [0.63, 0.66, 11.19], [-1.88, 7.16, 11.19], [3.17, 4.57, 12.0], [0.65, 3.25, 12.0], [-1.23, 8.0, 12.94], [1.29, 5.03, 12.94], [-0.01, 6.46, 13.86], [-2.53, 6.58, 13.86], [0.01, 3.97, 14.32], [2.53, 3.85, 14.32], [1.23, 2.42, 15.24], [-1.29, 5.4, 15.24], [-3.18, 5.86, 16.17], [-0.66, 7.18, 16.17], [4.37, 4.57, 16.99], [1.86, 3.25, 16.99], [-1.29, 8.0, 17.93], [1.23, 5.03, 17.93], [-2.51, 6.46, 18.84], [0.01, 1.36, 18.84], [2.51, 3.97, 19.31], [-0.01, 9.06, 19.31], [1.29, 2.42, 20.22], [-1.23, 5.4, 20.22], [0.62, 0.67, 21.21], [-1.89, 7.16, 21.21], [3.16, 4.56, 22.0], [0.65, 3.26, 22.01], [-1.22, 8.02, 22.9], [1.31, 5.04, 22.91], [0.04, 6.5, 23.87], [-2.5, 6.55, 23.85], [0.03, 3.98, 24.36], [2.55, 3.85, 24.36], [1.28, 2.43, 25.2], [-1.28, 5.4, 25.13], [-2.92, 6.09, 26.34], [-0.51, 7.03, 26.34], [-0.46, 4.41, 6.98], [-2.98, 3.42, 6.98], [-1.35, 2.94, 7.99], [-3.86, 4.88, 7.99], [2.49, 6.41, 8.79], [-0.03, 6.62, 8.79], [-2.48, 3.92, 9.41], [0.04, 3.9, 9.41], [1.27, 7.59, 10.24], [3.79, 5.45, 10.24], [0.63, 5.87, 11.19], [3.15, 7.16, 11.19], [-1.86, 4.57, 12.0], [0.65, 8.46, 12.0], [-1.23, 2.79, 12.94], [-3.75, 5.03, 12.94], [-0.01, 1.24, 13.86], [2.51, 6.58, 13.86], [0.01, 9.19, 14.32], [-2.51, 3.85, 14.32], [1.23, 7.64, 15.24], [3.75, 5.4, 15.24], [1.86, 5.86, 16.17], [-0.66, 1.96, 16.17], [-0.66, 4.57, 16.99], [1.86, 8.47, 16.99], [-1.29, 2.79, 17.93], [-3.81, 5.03, 17.93], [2.53, 6.46, 18.84], [0.01, 6.58, 18.84], [-2.53, 3.97, 19.31], [-0.01, 3.85, 19.31], [1.29, 7.64, 20.22], [3.81, 5.4, 20.22], [0.63, 5.88, 21.21], [3.14, 7.15, 21.22], [-1.88, 4.55, 22.01], [0.63, 8.48, 22.0], [-1.22, 2.78, 22.92], [-3.75, 5.02, 22.9], [0.05, 1.28, 23.91], [2.57, 6.52, 23.92], [0.02, 9.19, 24.36], [-2.51, 3.84, 24.34], [1.23, 7.63, 25.22], [3.8, 5.39, 25.31], [2.08, 6.04, 26.38], [-0.49, 1.86, 26.31], [0.79, 1.36, 37.82], [-2.23, 7.63, 36.3], [1.8, 4.5, 34.62], [-2.23, 7.63, 32.94], [1.79, 4.51, 31.25], [-2.25, 7.63, 29.62], [1.81, 4.67, 27.92], [-1.23, 5.54, 37.82], [0.79, 6.58, 36.3], [-0.22, 8.67, 34.62], [0.79, 6.59, 32.94], [-0.22, 8.66, 31.26], [0.8, 6.6, 29.63], [-0.31, 8.47, 27.86], [-0.22, 8.66, 37.82], [-3.24, 4.5, 36.3], [0.79, 1.37, 34.62], [-3.24, 4.5, 32.94], [0.77, 1.36, 31.26], [-3.28, 4.43, 29.6], [0.79, 1.32, 27.98], [-2.23, 2.41, 37.82], [-0.22, 3.46, 36.3], [-1.22, 5.54, 34.62], [-0.22, 3.46, 32.94], [-1.24, 5.53, 31.26], [-0.21, 3.51, 29.58], [-1.4, 5.68, 27.94], [1.8, 4.49, 37.82], [3.81, 5.54, 36.3], [-2.23, 2.42, 34.62], [3.81, 5.54, 32.94], [-2.21, 2.43, 31.23], [3.79, 5.54, 29.56], [-2.08, 2.36, 27.8]], "relaxed_positions_A": [[-0.46, 9.62, 6.98], [2.06, 3.42, 6.98], [-1.35, 8.16, 7.99], [1.17, 4.88, 7.99], [-2.55, 6.41, 8.79], [-0.03, 1.41, 8.79], [2.56, 3.92, 9.41], [0.04, 9.11, 9.41], [1.27, 2.38, 10.24], [-1.25, 5.45, 10.24], [0.63, 0.66, 11.19], [-1.88, 7.16, 11.19], [3.17, 4.57, 12.0], [0.65, 3.25, 12.0], [-1.23, 8.0, 12.94], [1.29, 5.03, 12.94], [-0.01, 6.46, 13.86], [-2.53, 6.58, 13.86], [0.01, 3.97, 14.32], [2.53, 3.85, 14.32], [1.23, 2.42, 15.24], [-1.29, 5.4, 15.24], [-3.18, 5.86, 16.17], [-0.66, 7.18, 16.17], [4.37, 4.57, 16.99], [1.86, 3.25, 16.99], [-1.29, 8.0, 17.93], [1.23, 5.03, 17.93], [-2.51, 6.46, 18.84], [0.01, 1.36, 18.84], [2.51, 3.97, 19.31], [-0.01, 9.06, 19.31], [1.29, 2.42, 20.22], [-1.23, 5.4, 20.22], [0.65, 0.65, 21.16], [-1.86, 7.18, 21.15], [3.18, 4.56, 21.96], [0.66, 3.25, 21.98], [-1.22, 8.02, 22.9], [1.31, 5.03, 22.91], [0.02, 6.49, 23.81], [-2.51, 6.56, 23.79], [0.03, 3.98, 24.32], [2.54, 3.85, 24.3], [1.28, 2.45, 25.2], [-1.31, 5.39, 25.1], [-2.96, 6.06, 26.27], [-0.5, 6.94, 26.3], [-0.46, 4.41, 6.98], [-2.98, 3.42, 6.98], [-1.35, 2.94, 7.99], [-3.86, 4.88, 7.99], [2.49, 6.41, 8.79], [-0.03, 6.62, 8.79], [-2.48, 3.92, 9.41], [0.04, 3.9, 9.41], [1.27, 7.59, 10.24], [3.79, 5.45, 10.24], [0.63, 5.87, 11.19], [3.15, 7.16, 11.19], [-1.86, 4.57, 12.0], [0.65, 8.46, 12.0], [-1.23, 2.79, 12.94], [-3.75, 5.03, 12.94], [-0.01, 1.24, 13.86], [2.51, 6.58, 13.86], [0.01, 9.19, 14.32], [-2.51, 3.85, 14.32], [1.23, 7.64, 15.24], [3.75, 5.4, 15.24], [1.86, 5.86, 16.17], [-0.66, 1.96, 16.17], [-0.66, 4.57, 16.99], [1.86, 8.47, 16.99], [-1.29, 2.79, 17.93], [-3.81, 5.03, 17.93], [2.53, 6.46, 18.84], [0.01, 6.58, 18.84], [-2.53, 3.97, 19.31], [-0.01, 3.85, 19.31], [1.29, 7.64, 20.22], [3.81, 5.4, 20.22], [0.67, 5.86, 21.16], [3.17, 7.17, 21.18], [-1.86, 4.56, 21.98], [0.65, 8.48, 21.96], [-1.22, 2.77, 22.93], [-3.76, 5.02, 22.91], [0.04, 1.26, 23.86], [2.56, 6.53, 23.87], [0.01, 9.17, 24.33], [-2.52, 3.83, 24.29], [1.21, 7.61, 25.22], [3.79, 5.38, 25.31], [2.07, 6.0, 26.3], [-0.5, 1.88, 26.24], [0.77, 1.41, 37.8], [-2.25, 7.67, 36.28], [1.78, 4.55, 34.6], [-2.25, 7.68, 32.91], [1.78, 4.54, 31.22], [-2.27, 7.66, 29.62], [1.9, 4.67, 27.92], [-1.25, 5.58, 37.8], [0.77, 6.63, 36.28], [-0.24, 8.72, 34.6], [0.77, 6.63, 32.91], [-0.24, 8.69, 31.23], [0.8, 6.61, 29.62], [-0.36, 8.39, 27.87], [-0.24, 8.71, 37.8], [-3.26, 4.55, 36.28], [0.77, 1.42, 34.6], [-3.26, 4.55, 32.91], [0.75, 1.4, 31.21], [-3.33, 4.46, 29.6], [0.8, 1.42, 27.93], [-2.25, 2.45, 37.8], [-0.24, 3.5, 36.28], [-1.24, 5.59, 34.6], [-0.24, 3.51, 32.91], [-1.26, 5.56, 31.24], [-0.22, 3.54, 29.59], [-1.48, 5.62, 27.92], [1.78, 4.54, 37.8], [3.79, 5.59, 36.28], [-2.25, 2.46, 34.6], [3.79, 5.59, 32.91], [-2.23, 2.46, 31.23], [3.8, 5.56, 29.57], [-2.06, 2.46, 27.81]], "largest_force_eV_per_A": 0.077}, "run_times": ["structure search with the learned potential PET-MAD and D3 (131 atoms): 273 s on 16 vCPUs (AMD EPYC).", "r²SCAN+rVV10 potentials and edges of a bulk crystal in our DFT code (24 atoms): 12 s on 16 vCPUs (Intel Xeon).", "HSE06 band edges of a bulk crystal in our DFT code (24 atoms): 25 s on 60 vCPUs (AMD EPYC).", "r²SCAN+rVV10 relaxation of a slab in our DFT code, 3 runs (35 to 131 atoms): 44 to 535 s each on 16 vCPUs (AMD EPYC, Intel Xeon).", "r²SCAN+rVV10 single point of a slab in our DFT code (131 atoms): 328 s on 60 vCPUs (Intel Xeon).", "r²SCAN+rVV10 single point of a slab in our DFT code, 2 runs (35 to 96 atoms): 66 to 286 s each on 16 vCPUs (AMD EPYC)."]}